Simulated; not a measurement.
{"formula": "V3Ag", "space_group": "Cmmm", "property": "Bader charges", "method": {"name": "r²SCAN, with Bader's analysis of the density", "program": "our DFT code", "known_error": "In our tests on over 100 crystals, our DFT code's and VASP's mean charges of an element differed by 0.01 e in the median, and by about 0.3 e at most, in perchlorates, where our DFT code's match a calculation with all the electrons."}, "notes": ["Sites are numbered by element in the order of the structure's list, and are given only where an element's atoms differ by 0.05 e or more.", "A Bader charge is not an oxidation state: in a salt it's usually smaller, and in an alloy it also counts how the atoms share the space.", "Our own script averages the atoms' charges, and gives any maximum of the density on a bond between two like atoms of a non-metal or metalloid to those atoms.", "Electrons between the atoms, as in an electride, count as an atom's unless the density has a maximum there."], "caution": "The crystal's structure or ground state is in some doubt; see the notes after the results.", "structure": {"cell": {"a": 3.078, "b": 4.295, "c": 8.702}, "sites": [["V", "2a", 0, 0, 0], ["V", "4l", 0, 0.5, 0.2302], ["Ag", "2d", 0, 0, 0.5]], "relaxed_in": "r²SCAN", "starting_structure": "a guess, made by putting other elements into a known structure and scaling its cell"}, "values": {"mean_charges_e": {"V": 0.18, "Ag": -0.55}, "charges_of_unlike_sites_e": {"V1": 0.13, "V2": 0.21}, "mean_basin_volumes_Å3": {"V": 13.2, "Ag": 17.8}}, "ground_state": {"method": "r²SCAN", "program": "our DFT code", "energy_above_hull_meV_per_atom": 147, "magnetic_order": "antiferromagnetic", "kind_of_order_is_decided_in_this_method": false}, "notes_on_the_results": {"notes": ["The remaining notes are on the crystal's structure and ground state.", "The magnetic order is undecided, since the lowest states are too close to rank with confidence. DFT often gives a metal weak moments that the real one lacks, so this one's may not be real.", "In its magnetic order, a distortion strains the crystal by up to 0.6%, which is averaged out in the structure that is given."]}, "run_times": {"this_property": ["Our DFT code, r²SCAN single point with Bader charges (8 atoms, 1,936 k-points, spin-polarised): 91 s on 16 vCPUs (AMD EPYC)."]}}